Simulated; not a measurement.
{"formula": "Ti2PdAs2", "space_group": "P6_3/mmc", "property": "Bader charges", "method": {"name": "r²SCAN, with Bader's analysis of the density", "program": "our DFT code", "known_error": "In our tests on over 100 crystals, our DFT code's and VASP's mean charges of an element differed by 0.01 e in the median, and by about 0.3 e at most, in perchlorates, where our DFT code's match a calculation with all the electrons."}, "notes": ["Sites are numbered by element in the order of the structure's list, and are given only where an element's atoms differ by 0.05 e or more.", "A Bader charge is not an oxidation state: in a salt it's usually smaller, and in an alloy it also counts how the atoms share the space.", "Our own script averages the atoms' charges, and gives any maximum of the density on a bond between two like atoms of a non-metal or metalloid to those atoms.", "Electrons between the atoms, as in an electride, count as an atom's unless the density has a maximum there."], "structure": {"cell": {"a": 4.026, "c": 12.008}, "sites": [["Ti", "4f", "1/3", "2/3", 0.6045], ["Pd", "2b", 0, 0, 0.25], ["As", "2a", 0, 0, 0], ["As", "2c", "1/3", "2/3", 0.25]], "relaxed_in": "r²SCAN", "starting_structure": "a guess, made by putting other elements into a known structure and scaling its cell"}, "values": {"mean_charges_e": {"Ti": 1.44, "Pd": -0.72, "As": -1.08}, "charges_of_unlike_sites_e": {"As1": -1.5, "As2": -0.65}, "mean_basin_volumes_Å3": {"Ti": 11.2, "Pd": 17.2, "As": 22.3}}, "ground_state": {"method": "r²SCAN", "program": "our DFT code", "energy_above_hull_meV_per_atom": 203, "magnetic_order": "none"}, "run_times": {"this_property": ["Our DFT code, r²SCAN single point with Bader charges (10 atoms, 576 k-points): 14 s on 4 vCPUs (AMD EPYC)."]}}